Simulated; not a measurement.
{"formula": "Ca4In3Ge", "space_group": "Pmm2", "property": "orbital make-up of the electronic states", "method": {"name": "r²SCAN, with Löwdin's projections of the states", "program": "our DFT code", "known_error": "In our tests on 61 crystals, our DFT code and VASP agreed within 0.05 eV on a centre and 1 point on a share nine times in ten, but another choice of orbitals often changes a share by 10 to 60% of itself, and typically moves a centre by 0.1 eV, or by 0.3 for an early metal's d and 0.7 for a metal's p."}, "notes": ["Our DFT code projects the states on free atoms' orbitals, made orthogonal by Löwdin's method, and our own script averages over energy, so counts and shares are approximate.", "A shell's centre is the mean energy of the middle 80% of its filled states, over all its element's atoms, and its marks are the means around their 10% and 90% points. Its count includes its share of the bonds, so a formally empty shell has one too.", "Energies are from the Fermi level, and states are counted down to −17 eV. A shell may have gaps between its marks, so its centre is a mean and needn't be a level. Weight in a distant band can pull a mark far out, and the centre too.", "Densities of states are of both spins, and are converged to about 5%, except beside narrow peaks and in dips. Those at the Fermi level are averaged over about 0.1 eV, so beside a steep edge they take in its tail.", "The rest of the states lies in shells that aren't named, such as most elements' outer s, or in no orbital, as between the atoms. Most metals' empty p shells aren't projected on, so their neighbours' counts and shares take in part of that weight.", "The empty d shell of Ca is projected on for the shares, and not for the counts.", "The d shell of Ca is wide enough to take in part of the neighbours' states, so its weight at the Fermi level can be too high.", "These states are calculated without spin–orbit coupling, which would split In 5p."], "structure": {"cell": {"a": 4.526, "b": 4.446, "c": 11.651}, "sites": [["Ca", "1a", 0, 0, 0], ["Ca", "1b", 0, 0.5, 0.4918], ["Ca", "1c", 0.5, 0, 0.2683], ["Ca", "1d", 0.5, 0.5, 0.7922], ["In", "1a", 0, 0, 0.7169], ["In", "1b", 0, 0.5, 0.2069], ["In", "1c", 0.5, 0, 0.5592], ["Ge", "1d", 0.5, 0.5, 0.0618]], "relaxed_in": "r²SCAN", "starting_structure": "a guess, made by putting other elements into a known structure and scaling its cell"}, "values": {"filled_shells": {"In 5s": {"electrons_per_atom": 1.4, "centre_eV": -5.27, "lower_mark_eV": -7.5, "upper_mark_eV": -2.2}, "In 5p": {"electrons_per_atom": 2.8, "centre_eV": -1.58, "lower_mark_eV": -5.0, "upper_mark_eV": -0.3}, "Ge 4s": {"electrons_per_atom": 1.6, "centre_eV": -7.95, "lower_mark_eV": -9.0, "upper_mark_eV": -4.2}, "Ge 4p": {"electrons_per_atom": 3.7, "centre_eV": -1.73, "lower_mark_eV": -4.4, "upper_mark_eV": -0.5}}, "states_at_the_fermi_level_per_eV_per_atom": 0.48, "mean_states_per_eV_per_atom_in_ranges_from_the_fermi_level": {"−1.5 to 0 eV": 0.67, "−0.3 to 0 eV": 0.57, "0 to 0.3 eV": 0.34, "0 to 1.5 eV": 0.51}, "shares_at_the_fermi_level_percent": {"In 5p": 51, "Ca 3d": 36, "Ge 4p": 7, "In 5s": 2, "the rest": 4}, "states_at_the_fermi_level_per_eV_per_atom_of_its_element": {"Ca 3d": 0.34, "In 5s": 0.024, "In 5p": 0.65, "Ge 4s": 0.005, "Ge 4p": 0.29}}, "ground_state": {"method": "r²SCAN", "program": "our DFT code", "energy_above_hull_meV_per_atom": 48, "magnetic_order": "none"}, "notes_on_the_results": {"notes": ["Within 1.5 eV of the Fermi level the density of states, per eV and atom and averaged over about 0.1 eV, is highest (0.75) at −0.90 eV. It stays above half of that from −2.53 to +0.08 eV, which reaches beyond those 1.5 eV. Within 1.5 eV of the Fermi level it is lowest (0.31) at +0.25 eV."]}, "run_times": {"this_property": ["Our DFT code, r²SCAN single point with density of states, 2 runs (8 atoms, 192 k-points, 1,350-point k-mesh for the density of states): 37 to 41 s each on 16 vCPUs (AMD EPYC).", "Of these, the runs added for the analysis of the shells (methods run: r²SCAN) used 9.9 vCPU-minutes.", "Of these, the runs added for the analysis of the Fermi level (methods run: r²SCAN) used 11 vCPU-minutes.", "A calculation may also rest on runs that weren't added for it."]}}